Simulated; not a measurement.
{"series": "Substitutional Bi at the ⟨100⟩ edge dislocation in bcc elements", "what_changes": "the host", "about": "These values are gathered from the members' own records, and the series may have further members that aren't given here. A pair of members is compared in the methods that have both. The methods disagree on it if two put it in opposite orders, each by more than any stated margin, and it's otherwise too close to tell if one is within that margin. Signs are counted likewise. A percentage is null where the mean size is within the margin. Agreement between methods doesn't show that they're right.", "quantities": [{"quantity": "the binding energy at the best place found, in eV (positive for attraction)", "methods_and_checks": ["Plane-wave PAW DFT, on periodic arrays of dislocations 1 to 4 nm apart. PBEsol relaxed the structures, or RPBE those of Fe, Co and Ni, and the other methods are single points. This kind of calculation narrowly missed its check against measurements. r²SCAN gave 9 of 13 bindings within a factor of 1.5 (median error 18%), while H in Al, N in Fe, O in Ta and Ag in Al were 36 to 70% too weak. Differences between like cases had 13 of 16 signs right, but a median error of 53%, where 50% was allowed. That covers only the hosts Al, Fe, Ni, Cu, Ag, Ta and W."], "members": [{"member": "Mo", "PBEsol": 2.39, "r²SCAN": 2.39, "RPBE": 2.35}, {"member": "Ta", "PBEsol": 0.79, "r²SCAN": 0.69, "RPBE": 0.81}, {"member": "W", "PBEsol": 3.21, "r²SCAN": 3.3, "RPBE": 3.2}], "agreement": {"margin": 0.03, "all methods": {"on_each_member's_sign": {"agree": 3, "disagree": 0}, "on_each_pair's_order": {"agree": 3, "disagree": 0}}, "r²SCAN against PBEsol": {"on_each_member's_sign": {"agree": 3, "disagree": 0}, "on_each_pair's_order": {"agree": 3, "disagree": 0}, "mean_difference": -0.00333, "mean_absolute_difference_as_percent_of_the_mean_size": 3.0, "mean_absolute_difference_in_changes_between_members_as_percent_of_their_mean_size": 7.9}, "RPBE against PBEsol": {"on_each_member's_sign": {"agree": 3, "disagree": 0}, "on_each_pair's_order": {"agree": 3, "disagree": 0}, "mean_difference": -0.01, "mean_absolute_difference_as_percent_of_the_mean_size": 1.1, "mean_absolute_difference_in_changes_between_members_as_percent_of_their_mean_size": 2.5}}}]}